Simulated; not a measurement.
{"formula": "Y2Pd3AuSi4", "space_group": "P-4m2", "property": "plasma frequency and Fermi velocity", "method": {"name": "r²SCAN", "program": "The DFT code and BoltzTraP2 26.3.1", "known_error": "In our tests on 28 metals, its plasma frequencies missed the measured ones by 13% in the median and were mostly too high, most of all in the magnets Fe and FeSn, at 1.7 and 2.6 times the measured."}, "notes": ["BoltzTraP2 interpolated the bands from 300 irreducible k-points. The sums over the Fermi surface are at 300 K, without spin–orbit coupling. The plasma frequency is Drude's, unscreened. All electrons are taken to have one mean free path λ, which isn't calculated. Correlations that make electrons heavier are left out."], "caution": "The crystal's structure or ground state is in some doubt; see the notes after the results.", "structure": {"cell": {"a": 4.173, "c": 9.979}, "sites": [["Y", "2g", 0, 0.5, 0.2542], ["Pd", "1a", 0, 0, 0], ["Pd", "2g", 0, 0.5, 0.6218], ["Au", "1b", 0.5, 0.5, 0], ["Si", "1c", 0.5, 0.5, 0.5], ["Si", "1d", 0, 0, 0.5], ["Si", "2g", 0, 0.5, 0.8602]], "relaxed_in": "r²SCAN", "starting_structure": "a guess, made by putting other elements into a known structure and scaling its cell"}, "values": {"plasma_frequency_eV": 5.22, "rms_fermi_velocity_1e5_m_per_s": 7.58, "resistivity_times_mean_free_path_1e-16_ohm_m2": 13.8, "lowest_plasma_frequency_eV": 4.24, "highest_plasma_frequency_eV": 5.65, "resistivity_times_mean_free_path_along_best_axis_1e-16_ohm_m2": 11.8, "resistivity_times_mean_free_path_along_worst_axis_1e-16_ohm_m2": 21.0}, "ground_state": {"method": "r²SCAN", "program": "dft", "energy_above_hull_meV_per_atom": 45, "magnetic_order": "none"}, "notes_on_the_results": {"notes": ["The plasma frequency is 5.65 eV in the ab plane and 4.24 along c, with a root mean square of 5.22. On their own k-mesh, these sums have 0.32 states per eV and atom at the Fermi level.", "The resistivity times λ is 11.8 × 10⁻¹⁶ Ω m² in the ab plane and 21.0 along c, with a harmonic mean of 13.8.", "The remaining notes are on the crystal's structure and ground state.", "The crystal lies 45 meV per atom above another structure of this formula, one built by analogy with a form of Eu₂Pd₃AuSi₄, in space group P-4m2 too but with its atoms arranged differently."]}, "run_times": {"this_property": ["r²SCAN single point with band energies (10 atoms, 256 k-points, bands at 56 k-points): 25 s on 4 vCPUs (Intel Xeon).", "r²SCAN single point with band energies, 4 runs (10 atoms, 256 k-points): from 8 s (bands at 300 k-points) to 16 s (bands at 320 k-points) on 16 vCPUs (AMD EPYC), summing to 47 s.", "BoltzTraP2, band interpolation and Boltzmann transport, 3 runs (10 atoms, 6 bands): from 6 s (126 irreducible k-points) to 7 s (56 irreducible k-points) on 4 vCPUs (AMD EPYC), summing to 19 s.", "Together these used 15 vCPU-minutes."]}}